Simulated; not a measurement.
{"material": "amorphous Ge₃₄Si₁₉Se₃₇.₆Te₉.₄", "family": "chalcogenide glasses", "design": {"Ge": 34, "As": 0, "Sb": 0, "Si": 19, "Ga": 0, "chalcogens": {"Se": 80, "Te": 20}}, "nominal_atomic_percent": {"Ge": 34, "Si": 19, "Se": 37.6, "Te": 9.4}, "method": "One small cell of this glass, which a learned potential quenched from the melt. r²SCAN-D3 in the DFT code relaxed the atoms without spin, in a cell whose volume the potential had set, and HSE06 was run on the result. A gap lies between a cell's highest filled and lowest empty levels at Γ. The gap without tail states leaves about four orbitals per hundred atoms out of each band. The formation energy is from the elements' crystals, with no correction. The quench is many orders of magnitude faster than any real melt's, and the glass has no hydrogen or pores, so a deposited film may be denser or lighter. This composition may crystallise or unmix when it is really melted. In tests r²SCAN-D3 lowered the potential's resting cells by 20 to 75 meV/atom, so the potential's structures are approximate.", "check_against_measurements": "None of these values has been checked against measurements.", "atoms_in_the_cell": {"Ge": 27, "Se": 30, "Si": 15, "Te": 7}, "shows_crystalline_order": false, "formation_energy_ev_per_atom": -0.107, "r2scan_gap_ev": 0.98, "r2scan_gap_without_tail_states_ev": 1.482, "hse06_gap_ev": 1.327, "hse06_gap_without_tail_states_ev": 1.875, "relaxation": {"converged": true, "steps": 18, "energy_change_ev": -2.002, "largest_force_left_ev_per_angstrom": 0.054}, "structure_from_the_learned_potential": {"cubic_cell_side_angstrom": 13.118, "positions_angstrom": {"Ge": [[11.082, 7.834, 10.67], [8.819, 12.124, 6.122], [12.417, 6.519, 12.721], [8.113, 6.884, 8.699], [6.7, 11.96, 7.627], [10.94, 6.315, 7.098], [9.317, 5.549, 5.366], [12.388, 2.43, 1.486], [1.605, 6.393, 8.665], [9.553, 10.983, 0.352], [5.678, 12.218, 3.558], [10.473, 8.779, 7.015], [5.554, 6.572, 6.727], [7.741, 3.684, 2.178], [0.072, 8.572, 9.224], [4.3, 0.932, 2.614], [0.267, 12.98, 5.538], [8.576, 7.402, 3.785], [9.386, 5.635, 2.072], [8.763, 1.755, 1.011], [0.468, 4.488, 0.658], [4.59, 10.007, 3.183], [2.377, 11.362, 6.281], [7.774, 0.351, 4.274], [6.978, 0.417, 13.086], [9.006, 9.658, 5.161], [6.138, 8.11, 3.798]], "Se": [[6.771, 6.645, 10.723], [0.625, 10.56, 0.664], [4.833, 6.233, 4.403], [12.52, 9.919, 7.323], [0.051, 3.153, 9.744], [4.089, 11.082, 12.37], [2.156, 2.123, 7.086], [1.519, 7.404, 12.118], [10.64, 4.347, 3.724], [9.546, 11.951, 11.163], [6.867, 0.657, 9.235], [1.166, 8.173, 4.569], [4.621, 2.811, 4.107], [1.717, 10.215, 9.942], [3.059, 0.933, 10.416], [7.137, 11.371, 1.039], [0.884, 1.756, 3.961], [11.835, 7.598, 1.74], [9.076, 8.522, 12.884], [5.386, 10.091, 8.918], [6.703, 8.931, 6.054], [3.177, 7.81, 7.335], [9.223, 9.135, 9.097], [5.527, 7.715, 0.533], [9.677, 0.424, 2.784], [12.237, 11.556, 3.901], [1.078, 0.855, 0.317], [10.389, 5.719, 9.435], [2.414, 4.123, 12.36], [1.645, 5.287, 2.594]], "Si": [[0.875, 7.399, 2.46], [4.116, 9.474, 0.908], [2.922, 1.921, 12.462], [2.438, 10.07, 4.228], [6.919, 2.687, 4.26], [1.929, 0.415, 2.468], [5.972, 10.533, 11.172], [1.09, 11.351, 2.775], [0.038, 2.947, 7.468], [4.997, 1.69, 0.465], [3.091, 9.952, 8.172], [1.902, 8.683, 0.827], [2.274, 2.747, 9.276], [6.973, 8.509, 12.008], [7.355, 12.464, 11.019]], "Te": [[5.766, 4.085, 0.533], [11.435, 1.289, 6.716], [10.648, 2.572, 12.568], [0.211, 5.31, 6.424], [3.786, 4.734, 9.312], [4.635, 12.782, 6.082], [7.589, 3.843, 6.41]]}}, "structure_relaxed_by_dft": {"cubic_cell_side_angstrom": 13.118, "positions_angstrom": {"Ge": [[10.98, 7.927, 10.553], [8.631, 11.918, 6.29], [12.627, 6.6, 12.526], [7.783, 7.095, 8.368], [6.322, 11.858, 7.52], [10.758, 6.236, 7.262], [9.122, 5.552, 5.466], [12.374, 2.565, 1.38], [1.531, 6.392, 8.854], [9.943, 11.07, 13.057], [5.596, 12.119, 3.717], [10.369, 8.702, 6.911], [5.526, 5.646, 6.956], [7.675, 3.815, 2.281], [13.106, 8.763, 9.082], [4.325, 0.78, 2.564], [0.321, 12.864, 5.491], [8.256, 7.274, 3.799], [9.365, 5.718, 1.989], [8.773, 1.923, 1.168], [0.539, 4.51, 0.45], [4.693, 9.813, 3.353], [2.301, 11.32, 6.238], [7.722, 0.24, 4.357], [7.129, 0.674, 12.928], [8.713, 9.463, 5.183], [5.907, 7.835, 4.373]], "Se": [[6.293, 7.13, 10.311], [0.989, 10.573, 0.596], [4.52, 5.929, 4.732], [12.209, 10.117, 7.32], [0.197, 3.272, 9.801], [4.271, 11.037, 12.578], [2.146, 2.247, 7.059], [1.795, 7.499, 11.969], [10.616, 4.646, 3.866], [9.719, 12.092, 10.816], [6.902, 0.685, 8.964], [1.271, 8.063, 4.562], [4.535, 2.653, 4.077], [1.346, 10.614, 9.951], [3.153, 0.915, 10.345], [7.516, 11.476, 0.752], [0.983, 1.624, 4.113], [12.036, 7.563, 1.585], [9.316, 8.463, 12.48], [4.93, 10.702, 9.137], [6.666, 8.831, 6.479], [3.01, 7.982, 7.62], [9.14, 9.136, 8.954], [6.078, 7.826, 0.668], [9.545, 0.31, 2.801], [12.298, 11.465, 3.894], [1.095, 0.932, 0.39], [10.452, 5.725, 9.582], [2.516, 4.084, 12.15], [1.755, 5.191, 2.454]], "Si": [[1.032, 7.32, 2.411], [4.363, 9.322, 1.014], [2.977, 1.884, 12.406], [2.447, 9.997, 4.21], [6.819, 2.569, 4.173], [1.962, 0.375, 2.502], [6.447, 10.85, 11.853], [1.167, 11.291, 2.753], [0.023, 2.913, 7.542], [5.021, 1.639, 0.47], [2.838, 10.138, 8.33], [2.144, 8.573, 0.797], [2.377, 2.776, 9.276], [7.086, 8.577, 11.822], [7.531, 12.691, 10.822]], "Te": [[5.688, 4.064, 0.604], [11.617, 0.97, 6.946], [10.598, 2.531, 12.556], [0.024, 5.3, 6.499], [4.005, 4.701, 9.105], [4.395, 12.904, 5.99], [7.477, 3.629, 6.437]]}}, "run_times": ["a learned potential's quench at 0.5 K/ps in LAMMPS, 4 melts to a run, 4 runs (400 to 401 atoms): 5,871 to 7,648 s each on 4 vCPUs (AMD EPYC).", "a learned potential's quench of 6 small cells in LAMMPS (80 atoms): 277 s on 4 vCPUs (AMD EPYC).", "r²SCAN-D3 relaxation, 6 runs (78 to 80 atoms): 104 to 204 s each on 16 vCPUs (AMD EPYC, Intel Xeon).", "r²SCAN-D3 single point, 6 runs (78 to 80 atoms): 8 to 19 s each on 16 vCPUs (AMD EPYC, Intel Xeon).", "HSE06 single point, 6 runs (78 to 80 atoms): 31 to 72 s each on 16 vCPUs (AMD EPYC, Intel Xeon)."]}